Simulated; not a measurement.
{"material": "P2₁/c ZrO₂(11-1) on P2/c ScNbO₄(11-1)", "family": "junctions of semiconductors and insulators", "design": {"substrate": "ScNbO4", "film": "ZrO2", "fit": 1}, "method": "One abrupt interface between two stoichiometric slabs in vacuum, at 0 K, with the film strained to the substrate. Indices are on the axes of each space group's standard setting. Each crystal was relaxed beforehand in r²SCAN+rVV10 in VASP. The learned potential PET-MAD ranked its faces and endings, and with D3 chose the arrangement, and but for magnetic metals and some other magnets set the film's thinning and inner displacements and each slab's far face, which DFT holds as they are. r²SCAN+rVV10 in our DFT code (PAW, 480 eV, dipole correction) relaxed up to 6 Å on each side of the interface, and the same atoms of each slab alone, for up to three pairs of endings. The values are those of the pair with the highest work of separation less the cost of its two cuts, which is the potential's less what the bare slabs gain in DFT. Band edges are those of the unstrained bulk crystals in HSE06, plus any spin–orbit shift from r²SCAN in VASP, lined up by the atoms' potentials in each slab's middle, and followed to the interface along any field there.", "check_against_measurements": {"summary": "The valence offsets were compared with published measurements on 103 pairs, whatever face was measured, and the conduction offsets on 40, many of them derived from measured gaps. They were 0.91 and 0.93 eV off (root mean square). Half of the valence offsets were within 0.38 eV, but 19 missed by over 1 eV, and the worst by 3.9 eV. Sorted afterwards, those with a face that is said to be made neutral by a partly filled plane, or with a warning of a field, did no better than predicting no change, and those with a gap of over 6 eV were about 1.2 eV off. The work and the dipole are unchecked. About a fifth of the library was added after this comparison: most of its magnets, ordered alloys and semimetals, every crystal of over 24 atoms, and those with Pr, Nd or a noble gas.", "properties": {"valence offset": {"bar": "missed, with a mean error in a change of 0.92 eV, against a bar of 0.35 and 1.76 for predicting no change", "least_change_taken_as_resolved": "0.95 eV"}, "conduction offset": {"bar": "missed, with a mean error in a change of 0.70 eV, against a bar of 0.35 and 1.42 for predicting no change", "least_change_taken_as_resolved": "0.95 eV"}}}, "warnings": ["Nothing tests how far the two crystals would react in time, or whether this interface could be grown. Other faces, endings or oxygen contents can give very different values."], "substrate": {"formula": "ScNbO4", "space_group": "P2/c", "lattice_lengths_A": [4.818, 5.673, 5.089], "face": "(11-1)", "cells_in_the_ending": 1, "outer_planes_before_relaxing": "O₂, O at 0.4 Å, ScNbO₂ at 1.1 Å, ScNb at 1.4 Å", "on_the_relaxed_bare_face": "each element's outermost atom lies at a depth of 0.0 Å for O, 0.9 Å for Sc and 1.0 Å for Nb", "hse06_gap_eV": 5.14, "r2scan_rvv10_gap_without_spin_orbit_coupling_eV": 4.0, "spin_orbit_coupling_included": true, "bare_ionisation_energy_eV": 8.43, "bare_electron_affinity_eV": 3.29}, "film": {"formula": "ZrO2", "space_group": "P2_1/c", "lattice_lengths_A": [5.141, 5.22, 5.318], "face": "(11-1)", "cells_in_the_ending": 1, "outer_planes_before_relaxing": "O, O₂ at 0.5 Å, Zr₂O at 1.0 Å, Zr₂O at 1.4 Å", "on_the_relaxed_bare_face": "each element's outermost atom lies at a depth of 0.0 Å for O and 0.9 Å for Zr", "note": "The lattice lengths are the unstrained crystal's, and the bare levels the strained film's.", "hse06_gap_eV": 5.2, "r2scan_rvv10_gap_without_spin_orbit_coupling_eV": 4.13, "spin_orbit_coupling_included": true, "bare_ionisation_energy_eV": 7.76, "bare_electron_affinity_eV": 2.55}, "fit": "1 cell of ZrO₂(11-1) on 1 of ScNbO₄(11-1), with [101] along [101], in 46.4 Å² and 156 atoms; the film is strained by +2.6% and +1.6% in the plane and −1.5% along its normal", "values": {"valence_offset_eV": 0.44, "conduction_offset_eV": 0.51, "work_of_separation_J_per_m2": 2.06, "shortest_distance_across_A": 1.88, "interface_dipole_eV": -0.23, "alignment": "staggered (type II), with the lower conduction edge in ScNbO₄ and the higher valence edge in ZrO₂"}, "standard_errors": {}, "definitions": {"valence_offset_eV": "The film's valence edge less the substrate's.", "conduction_offset_eV": "The film's conduction edge less the substrate's.", "work_of_separation_J_per_m2": "The energy to part the interface into two relaxed slabs, with the film still strained.", "shortest_distance_across_A": "The shortest distance between an atom of the substrate and one of the film.", "interface_dipole_eV": "How far joining raises the film's levels against the substrate's, from where a common vacuum level puts them."}, "search": ["the learned potential PET-MAD, with D3's dispersion, relaxed 32 placings, and has a work of separation of 2.07 J/m² for this one", "ScNbO₄ ends, before relaxing and in one cell of its face, in O₂, O at 0.4 Å, ScNbO₂ at 1.1 Å, ScNb at 1.4 Å", "ZrO₂ ends, before relaxing and in one cell of its face, in O, O₂ at 0.5 Å, Zr₂O at 1.0 Å, Zr₂O at 1.4 Å"], "other_endings": [], "bonding": "shortest distance across 1.88 Å (O–Nb, the film's atom first); contacts within 1.17 times their covalent radii and 0.7 Å of both atoms' shortest: O–Nb 2.2 per nm² at 1.88 Å, Zr–O 8.6 per nm² at 2.04–2.43 Å, O–Sc 4.3 per nm² at 2.11–2.19 Å", "structure": {"cell_A": [[6.937, 0.0, 0.0], [3.275, 6.683, 0.0], [0.0, 0.0, 51.84]], "symbols": "O O O Sc Nb O O Nb Sc O O O O O O Sc Nb O O Nb Sc O O O O O O Sc Nb O O Nb Sc O O O O O O Sc Nb O O Nb Sc O O O O O O Sc Nb O O Nb Sc O O O O O O Sc Nb O O Nb Sc O O O O O O Sc Nb O O Nb Sc O O O O O O Zr O Zr Zr O Zr O O O O O O Zr O Zr Zr O Zr O O O O O O Zr O Zr Zr O Zr O O O O O O Zr O Zr Zr O Zr O O O O O O Zr O Zr Zr O Zr O O O O O O Zr O Zr Zr O Zr O O O", "substrate_atoms": 84, "positions_from_the_learned_potential_A": [[3.68, 4.52, 6.57], [6.36, 4.61, 6.68], [8.74, 6.64, 6.8], [6.82, 6.51, 7.43], [5.2, 3.46, 7.55], [1.51, 0.43, 7.34], [3.75, 2.01, 7.45], [3.24, 5.96, 7.65], [1.8, 2.49, 7.91], [6.64, 2.4, 8.29], [8.82, 4.45, 8.57], [4.72, 4.61, 8.91], [7.01, 6.41, 9.44], [9.8, 6.53, 9.6], [1.93, 1.85, 9.84], [6.8, 1.72, 10.35], [8.49, 5.07, 10.38], [4.78, 2.27, 10.5], [7.03, 3.9, 10.69], [3.38, 1.08, 10.83], [5.02, 4.44, 10.9], [2.96, 4.3, 11.35], [5.19, 6.35, 11.58], [8.01, 6.45, 11.76], [7.03, 1.6, 12.45], [2.9, 1.71, 12.63], [5.16, 3.75, 12.88], [3.13, 3.61, 13.4], [1.5, 0.27, 13.41], [8.04, 4.15, 13.52], [3.33, 5.77, 13.7], [6.6, 2.97, 13.8], [8.24, 6.31, 13.81], [6.21, 6.17, 14.34], [5.2, 1.52, 14.58], [1.07, 1.64, 14.76], [3.36, 3.47, 15.45], [6.18, 3.58, 15.63], [8.44, 5.62, 15.88], [6.41, 5.48, 16.4], [4.77, 2.13, 16.41], [4.38, 6.01, 16.51], [3.33, 0.96, 16.7], [2.94, 4.84, 16.8], [1.3, 1.49, 16.81], [6.21, 1.36, 17.33], [8.47, 3.39, 17.58], [4.35, 3.5, 17.76], [6.64, 5.34, 18.45], [9.45, 5.45, 18.63], [1.5, 0.8, 18.87], [6.41, 0.67, 19.4], [8.05, 4.0, 19.41], [4.38, 1.2, 19.51], [6.61, 2.83, 19.69], [2.94, 0.02, 19.8], [4.58, 3.36, 19.81], [2.55, 3.22, 20.33], [4.81, 5.26, 20.58], [7.62, 5.37, 20.76], [6.61, 0.45, 21.43], [2.53, 0.63, 21.63], [4.77, 2.71, 21.82], [2.77, 2.52, 22.38], [4.45, 5.85, 22.45], [7.71, 3.13, 22.44], [3.0, 4.66, 22.82], [6.28, 1.94, 22.65], [7.91, 5.32, 22.8], [5.9, 5.12, 23.37], [4.77, 0.56, 23.54], [0.74, 0.62, 23.68], [2.85, 2.35, 24.48], [5.9, 2.51, 24.43], [8.13, 4.92, 24.88], [6.1, 4.25, 25.51], [4.53, 1.1, 25.4], [4.15, 5.19, 25.42], [3.04, 0.08, 26.09], [2.72, 4.0, 25.52], [1.06, 0.87, 25.74], [5.99, 0.41, 26.4], [7.71, 2.9, 26.26], [4.5, 2.71, 26.39], [5.48, 2.1, 45.27], [2.41, 1.2, 44.79], [7.2, 4.56, 44.71], [7.22, 2.17, 44.37], [0.18, 0.07, 44.29], [5.54, 5.92, 44.12], [9.04, 5.21, 43.85], [4.09, 4.32, 44.18], [4.03, 2.23, 43.88], [4.31, 0.02, 43.32], [1.95, 3.21, 43.19], [6.01, 2.4, 42.81], [5.31, 6.17, 42.17], [9.36, 5.46, 41.77], [3.77, 2.03, 41.62], [7.31, 6.42, 41.25], [7.14, 4.36, 41.07], [2.21, 3.37, 41.04], [5.78, 2.79, 40.83], [7.79, 1.82, 40.77], [3.95, 6.47, 40.6], [4.25, 4.2, 40.25], [5.56, 0.73, 40.12], [5.94, 6.63, 39.73], [2.01, 3.78, 39.03], [6.05, 3.0, 38.64], [3.71, 6.23, 38.5], [4.0, 3.95, 38.15], [3.83, 1.9, 37.96], [5.82, 0.96, 37.91], [2.48, 0.32, 37.74], [7.75, 6.06, 37.68], [7.58, 4.01, 37.49], [0.93, 1.72, 37.14], [5.53, 4.96, 37.0], [2.63, 4.18, 36.61], [5.64, 1.32, 35.92], [2.74, 0.54, 35.52], [7.33, 3.77, 35.38], [7.63, 1.49, 35.03], [3.79, 6.12, 34.84], [5.79, 5.18, 34.79], [2.44, 4.54, 34.62], [4.44, 3.6, 34.56], [4.27, 1.55, 34.38], [7.84, 5.95, 34.03], [2.22, 2.5, 33.88], [6.26, 1.72, 33.49], [5.61, 5.55, 32.8], [2.7, 4.75, 32.4], [4.03, 1.33, 32.28], [7.58, 5.72, 31.91], [7.43, 3.69, 31.65], [2.49, 2.72, 31.64], [6.06, 2.1, 31.5], [1.11, 1.17, 31.47], [4.22, 5.8, 31.28], [4.54, 3.48, 30.87], [5.85, 0.07, 30.78], [6.19, 6.05, 30.43], [2.34, 2.97, 29.64], [6.3, 2.3, 29.26], [3.98, 5.52, 29.23], [4.28, 3.25, 28.69], [4.14, 1.2, 28.58], [6.13, 0.24, 28.59], [6.01, 6.35, 28.45], [7.99, 5.42, 28.52], [7.8, 3.38, 28.24], [1.17, 0.92, 27.86], [5.88, 4.39, 27.69], [2.75, 4.0, 27.4]], "relaxed_positions_A": [[3.68, 4.52, 6.57], [6.36, 4.61, 6.68], [8.74, 6.64, 6.8], [6.82, 6.51, 7.43], [5.2, 3.46, 7.55], [1.51, 0.43, 7.34], [3.75, 2.01, 7.45], [3.24, 5.96, 7.65], [1.8, 2.49, 7.91], [6.64, 2.4, 8.29], [8.82, 4.45, 8.57], [4.72, 4.61, 8.91], [7.01, 6.41, 9.44], [9.8, 6.53, 9.6], [1.93, 1.85, 9.84], [6.8, 1.72, 10.35], [8.49, 5.07, 10.38], [4.78, 2.27, 10.5], [7.03, 3.9, 10.69], [3.38, 1.08, 10.83], [5.02, 4.44, 10.9], [2.96, 4.3, 11.35], [5.19, 6.35, 11.58], [8.01, 6.45, 11.76], [7.03, 1.6, 12.45], [2.9, 1.71, 12.63], [5.16, 3.75, 12.88], [3.13, 3.61, 13.4], [1.5, 0.27, 13.41], [8.04, 4.15, 13.52], [3.33, 5.77, 13.7], [6.6, 2.97, 13.8], [8.24, 6.31, 13.81], [6.21, 6.17, 14.34], [5.2, 1.52, 14.58], [1.07, 1.64, 14.76], [3.36, 3.47, 15.45], [6.18, 3.58, 15.63], [8.44, 5.62, 15.88], [6.41, 5.48, 16.4], [4.77, 2.13, 16.41], [4.38, 6.01, 16.51], [3.33, 0.96, 16.7], [2.94, 4.84, 16.8], [1.3, 1.49, 16.81], [6.21, 1.36, 17.33], [8.47, 3.39, 17.58], [4.35, 3.5, 17.76], [6.64, 5.34, 18.45], [9.45, 5.45, 18.63], [1.5, 0.8, 18.87], [6.41, 0.67, 19.4], [8.05, 4.0, 19.41], [4.38, 1.2, 19.51], [6.61, 2.83, 19.69], [2.94, 0.02, 19.8], [4.58, 3.36, 19.81], [2.55, 3.22, 20.33], [4.81, 5.26, 20.58], [7.62, 5.37, 20.76], [6.62, 0.45, 21.43], [2.53, 0.63, 21.63], [4.77, 2.71, 21.83], [2.77, 2.52, 22.39], [4.45, 5.85, 22.45], [7.71, 3.12, 22.45], [2.99, 4.67, 22.83], [6.27, 1.93, 22.66], [7.9, 5.31, 22.81], [5.89, 5.11, 23.37], [4.78, 0.55, 23.54], [0.74, 0.62, 23.68], [2.86, 2.35, 24.48], [5.9, 2.5, 24.44], [8.12, 4.91, 24.88], [6.1, 4.24, 25.53], [4.53, 1.1, 25.4], [4.14, 5.19, 25.42], [3.04, 0.08, 26.09], [2.72, 3.99, 25.53], [1.05, 0.87, 25.75], [5.98, 0.4, 26.4], [7.71, 2.89, 26.27], [4.5, 2.72, 26.39], [5.48, 2.11, 45.28], [2.42, 1.21, 44.8], [7.21, 4.56, 44.72], [7.23, 2.18, 44.38], [0.19, 0.08, 44.3], [5.54, 5.93, 44.13], [9.04, 5.22, 43.86], [4.1, 4.32, 44.2], [4.03, 2.24, 43.89], [4.31, 0.02, 43.33], [1.96, 3.22, 43.2], [6.01, 2.41, 42.82], [5.32, 6.18, 42.18], [9.36, 5.46, 41.78], [3.77, 2.04, 41.63], [7.32, 6.43, 41.26], [7.15, 4.37, 41.08], [2.22, 3.38, 41.05], [5.78, 2.8, 40.84], [7.79, 1.82, 40.78], [3.95, 6.48, 40.61], [4.25, 4.2, 40.26], [5.56, 0.74, 40.13], [5.94, 6.64, 39.74], [2.01, 3.79, 39.04], [6.05, 3.01, 38.65], [3.71, 6.24, 38.51], [4.0, 3.95, 38.16], [3.83, 1.91, 37.97], [5.83, 0.97, 37.92], [2.48, 0.32, 37.75], [7.75, 6.07, 37.69], [7.58, 4.02, 37.51], [0.94, 1.73, 37.16], [5.53, 4.96, 37.01], [2.63, 4.18, 36.62], [5.64, 1.33, 35.93], [2.74, 0.55, 35.53], [7.34, 3.78, 35.39], [7.63, 1.49, 35.04], [3.79, 6.13, 34.85], [5.79, 5.19, 34.8], [2.45, 4.55, 34.63], [4.44, 3.61, 34.57], [4.27, 1.56, 34.39], [7.84, 5.96, 34.04], [2.22, 2.5, 33.89], [6.26, 1.72, 33.5], [5.61, 5.55, 32.81], [2.7, 4.76, 32.41], [4.03, 1.33, 32.28], [7.59, 5.73, 31.92], [7.43, 3.69, 31.64], [2.5, 2.72, 31.66], [6.06, 2.11, 31.51], [1.12, 1.17, 31.48], [4.22, 5.8, 31.29], [4.54, 3.48, 30.88], [5.85, 0.07, 30.78], [6.19, 6.04, 30.44], [2.34, 2.96, 29.65], [6.3, 2.29, 29.27], [3.98, 5.51, 29.24], [4.28, 3.25, 28.71], [4.14, 1.2, 28.57], [6.13, 0.23, 28.6], [6.02, 6.34, 28.46], [7.99, 5.41, 28.54], [7.8, 3.37, 28.25], [1.16, 0.92, 27.86], [5.88, 4.39, 27.69], [2.75, 3.99, 27.41]], "largest_force_eV_per_A": 0.009}, "run_times": ["structure search with the learned potential PET-MAD and D3 (156 atoms): 491 s on 16 vCPUs (AMD EPYC).", "r²SCAN+rVV10 potentials and edges of a bulk crystal in our DFT code, 2 runs (12 atoms): 5 to 6 s each on 16 vCPUs (AMD EPYC).", "HSE06 band edges of a bulk crystal in our DFT code, 2 runs (12 atoms): 7 s each on 16 vCPUs (AMD EPYC).", "r²SCAN+rVV10 relaxation of a slab in our DFT code, 3 runs (72 to 156 atoms): 62 to 936 s each on 16 vCPUs (AMD EPYC, Intel Xeon).", "r²SCAN+rVV10 single point of a slab in our DFT code, 3 runs (72 to 156 atoms): 38 to 135 s each on 16 vCPUs (AMD EPYC, Intel Xeon)."]}